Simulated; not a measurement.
{"subject": "Diffusion of the O vacancy, at charge +2, along the (001) twin boundary of HfO2 (monoclinic)", "series": ["Vacancies, alone or with a guest, diffusing along the (001) twin boundary of HfO2 (monoclinic), in which the moving element or its charge changes", "Diffusion of the O vacancy, at charge +2, along grain boundaries of HfO2 (monoclinic), in which the boundary changes"], "method": "Plane-wave PAW r²SCAN, at a cutoff of 540 eV, with no spin–orbit coupling, zero-point energy, tunnelling or entropy. The periodic cell has 336 sites and one defect, 10.4 Å from its images. Its size is fixed, as are the atoms at its second boundary, 18.4 Å away. The perfect crystal's cell has 240 sites, and meshes that are about as dense. A learned potential proposed the defect's forms and the hops between them, some of several atoms at once, within about 4.5 Å of the boundary. An optimiser of ours then relaxed on r²SCAN's forces the forms that might be lowest, and the forms and saddles of the lowest routes, aiming at 0.03 eV/Å, on 2 k-points and with a Gaussian smearing of 0.01 eV. Those runs had no spin. Each relaxed hop was traced from end to end, in steps that move no atom by more than about 0.7 Å, so a short one may have no points but its ends and its top. No frequencies were calculated. Each energy is a single point on 2 k-points, with a search for lower electronic states, extrapolated from a smearing of 0.01 eV. In the hybrids that search is the program's lighter one. The other methods are such single points on r²SCAN's deciding structures, on 2 k-points, scaled to their own volume of HfO2: HSE06 (510 eV, lengths × 1), DD-PBE0 (510 eV, lengths × 1.001) and PBEsol (510 eV, lengths × 0.9974). Lengths, charges and moments are r²SCAN's. DD-PBE0 is a dielectric-dependent hybrid, whose share of exact exchange, 0.22, is one over r²SCAN's electronic permittivity of the host. The cell's charge is fixed, on a uniform background, with no correction for its images. Levels are means over the k-points, counted from the perfect crystal's valence edge. One with little share near the defect is the host's. The cell's charge bends the bands, and so shifts them by tenths of an eV or more. A route is a chain of hops that carries the defect on without end, at least partly along the named direction, and its migration barrier is its highest point over that defect's lowest form. Of the host's atoms only O was sent from site to site, so forms and routes with antisites weren't sought, though any that turned up count. They could raise or lower the barrier. The clean boundary has the crystal's composition, and a strongly bound defect may mean that a real one doesn't. Each migration barrier counts from the lowest state in its own cell, so where the boundary binds the mover it can have a higher one than the crystal and still carry more.", "known_errors": "In random cases with a gap, a second search, twice as hard and on another potential, changed the easiest direction's value by 0.14 eV on average (10% of the mean value), and by over 0.1 eV in 2 of 12, and the other direction's by 0.05 eV on average (3% of the mean value), and by over 0.1 eV in 1 of 10. In tests, mostly of metals' grain boundaries, a new search in a cell of about twice the area changed the easiest direction's value by 0.15 eV on average (8% of the mean value), and by over 0.1 eV in 7 of 12, and the other direction's by 0.13 eV on average (6% of the mean value), and by over 0.1 eV in 3 of 11. One ordered boundary or interface at 0 K isn't a real one, which is more disordered and has many routes.", "lab_check": "This sort missed its lab check, of migration barriers in oxides. The mean error of r²SCAN was 2.69 eV for 6 measured activation energies, none in HfO₂ (75% of their size, with all of ours too low). Differences between movers in one oxide were off by 2.33 eV, or 166% of their measured size. A measured one can include the cost of forming the defect, which a migration barrier doesn't.", "clean_boundary": {"method": "r²SCAN", "crystal": "monoclinic", "disorientation_deg": 180.0, "energy_J_m2": 0.522, "excess_volume_A": 0.12, "work_of_separation_J_m2": 2.94, "roomiest_hole_radius_A": 2.12, "roomiest_hole_radius_in_the_bulk_A": 2.03, "repeat_in_coincidence_cells": 1, "found_by": "A search of 1,530 trials on interatomic potentials, ranked by the learned PET-MAD, varied the grains' slide, the boundary's number of atoms and its repeat, at the crystal's composition. r²SCAN relaxed the lowest candidates, and this is the lowest of those that ended soundly, or the simplest that ties with it."}, "gap_of_the_perfect_crystal_eV": {"r²SCAN": 4.59, "HSE06": 5.68, "DD-PBE0": 6.15, "PBEsol": 4.0}, "in_the_perfect_crystal": [{"defect": "the O vacancy", "searched": {"PET-MAD": {"starts": 10, "forms": 2, "paths": 21}, "r²SCAN": {"forms": 2, "paths": 1, "further_tops_looked_at": 1}}, "forms": [{"form": "A", "emptiest_O_site_before_it_was_emptied": {"neighbours_A": {"Hf": [2.04, 2.05, 2.14]}, "next_atom_beyond_those_A": 2.53, "Voronoi_volume_A3": 13.2}, "nearest_atom_to_that_site_now_A": 2.16, "levels": {"r²SCAN": {"highest_filled": {"eV": 0.01, "share_near_the_defect": 0.02}, "lowest_empty": {"eV": 3.97, "share_near_the_defect": 0.82}}, "HSE06": {"highest_filled": {"eV": 0.01, "share_near_the_defect": 0.02}, "lowest_empty": {"eV": 5.03, "share_near_the_defect": 0.83}}}, "over_the_lowest_form_eV": {"r²SCAN": 0.0}}, {"form": "B", "emptiest_O_site_before_it_was_emptied": {"neighbours_A": {"Hf": [2.14, 2.16, 2.24, 2.25]}, "next_atom_beyond_those_A": 2.53, "Voronoi_volume_A3": 12.2}, "nearest_atom_to_that_site_now_A": 2.18, "levels": {"r²SCAN": {"highest_filled": {"eV": 0.01, "share_near_the_defect": 0.02}, "lowest_empty": {"eV": 3.8, "share_near_the_defect": 0.83}}}, "over_the_lowest_form_eV": {"r²SCAN": 0.64}}], "main_hops": [{"hop": 1, "between_forms": ["A", "A"], "atoms_that_move_A": [["O", 2.44]], "O_at_the_top": {"neighbours_A": {"Hf": [2.06, 2.24]}, "next_atom_beyond_those_A": 2.54, "Voronoi_volume_A3": 15.1, "Bader_charge_e": -1.39}, "levels": {"r²SCAN": {"highest_filled": {"eV": 0.0, "share_near_the_defect": 0.03}, "lowest_empty": {"eV": 4.22, "share_near_the_defect": 0.81}}, "HSE06": {"highest_filled": {"eV": 0.01, "share_near_the_defect": 0.03}, "lowest_empty": {"eV": 5.26, "share_near_the_defect": 0.81}}}, "top_over_its_two_ends_eV": {"r²SCAN": [0.81, 0.81]}, "top_over_the_lowest_form_eV": {"r²SCAN": 0.81}}], "lowest_route_in_any_direction": {"hops_in_a_repeat": 2, "repeat_A": 5.29, "highest_hop": 1, "migration_barrier_eV": {"r²SCAN": 0.81, "HSE06": 0.84, "DD-PBE0": 0.83, "PBEsol": 0.77}}}], "at_the_boundary": [{"defect": "the O vacancy", "searched": {"PET-MAD": {"starts": 37, "forms": 10, "paths": 107}, "r²SCAN": {"forms": 8, "paths": 7, "further_tops_looked_at": 5}}, "forms": [{"form": "A", "emptiest_O_site_before_it_was_emptied": {"height_A": 1.92, "neighbours_A": {"Hf": [2.03, 2.06, 2.26]}, "next_atom_beyond_those_A": 2.5, "Voronoi_volume_A3": 13.3}, "nearest_atom_to_that_site_now_A": 2.06, "levels": {"r²SCAN": {"highest_filled": {"eV": 0.08, "share_near_the_defect": 0.0}, "lowest_empty": {"eV": 3.82, "share_near_the_defect": 0.75}}, "HSE06": {"highest_filled": {"eV": 0.09, "share_near_the_defect": 0.0}, "lowest_empty": {"eV": 4.86, "share_near_the_defect": 0.76}}}, "over_the_lowest_form_eV": {"r²SCAN": 0.0}}, {"form": "B", "emptiest_O_site_before_it_was_emptied": {"height_A": 3.25, "neighbours_A": {"Hf": [2.03, 2.06, 2.13]}, "next_atom_beyond_those_A": 2.54, "Voronoi_volume_A3": 13.0}, "nearest_atom_to_that_site_now_A": 2.17, "levels": {"r²SCAN": {"highest_filled": {"eV": 0.08, "share_near_the_defect": 0.0}, "lowest_empty": {"eV": 3.61, "share_near_the_defect": 0.82}}}, "over_the_lowest_form_eV": {"r²SCAN": 0.32}}, {"form": "C", "emptiest_O_site_before_it_was_emptied": {"height_A": 1.16, "neighbours_A": {"Hf": [2.08, 2.2, 2.27, 2.28], "O": [2.5, 2.61, 2.66]}, "next_atom_beyond_those_A": 2.68, "Voronoi_volume_A3": 12.2}, "nearest_atom_to_that_site_now_A": 2.01, "levels": {"r²SCAN": {"highest_filled": {"eV": 0.05, "share_near_the_defect": 0.0}, "lowest_empty": {"eV": 4.06, "share_near_the_defect": 0.74}}}, "over_the_lowest_form_eV": {"r²SCAN": 0.48}}, {"form": "D", "emptiest_O_site_before_it_was_emptied": {"height_A": 0.68, "neighbours_A": {"Hf": [2.0, 2.03, 2.19]}, "next_atom_beyond_those_A": 2.54, "Voronoi_volume_A3": 12.7}, "nearest_atom_to_that_site_now_A": 2.09, "levels": {"r²SCAN": {"highest_filled": {"eV": 0.05, "share_near_the_defect": 0.0}, "lowest_empty": {"eV": 3.52, "share_near_the_defect": 0.8}}}, "over_the_lowest_form_eV": {"r²SCAN": 0.57}}, {"form": "E", "emptiest_O_site_before_it_was_emptied": {"height_A": 4.66, "neighbours_A": {"Hf": [2.04, 2.08, 2.12]}, "next_atom_beyond_those_A": 2.54, "Voronoi_volume_A3": 13.4}, "nearest_atom_to_that_site_now_A": 2.12, "levels": {"r²SCAN": {"highest_filled": {"eV": 0.15, "share_near_the_defect": 0.0}, "lowest_empty": {"eV": 3.6, "share_near_the_defect": 0.81}}}, "over_the_lowest_form_eV": {"r²SCAN": 0.6}}, {"form": "F", "emptiest_O_site_before_it_was_emptied": {"height_A": 4.09, "neighbours_A": {"Hf": [2.12, 2.13, 2.28, 2.32], "O": [2.54, 2.59, 2.63, 2.65]}, "next_atom_beyond_those_A": 2.7, "Voronoi_volume_A3": 12.4}, "nearest_atom_to_that_site_now_A": 2.22, "levels": {"r²SCAN": {"highest_filled": {"eV": 0.13, "share_near_the_defect": 0.0}, "lowest_empty": {"eV": 3.48, "share_near_the_defect": 0.82}}}, "over_the_lowest_form_eV": {"r²SCAN": 0.85}}, {"form": "G", "emptiest_O_site_before_it_was_emptied": {"height_A": 3.79, "neighbours_A": {"Hf": [2.13, 2.15, 2.27, 2.29]}, "next_atom_beyond_those_A": 2.54, "Voronoi_volume_A3": 12.5}, "nearest_atom_to_that_site_now_A": 2.15, "levels": {"r²SCAN": {"highest_filled": {"eV": 0.09, "share_near_the_defect": 0.0}, "lowest_empty": {"eV": 3.58, "share_near_the_defect": 0.81}}}, "over_the_lowest_form_eV": {"r²SCAN": 1.02}}, {"form": "H", "emptiest_O_site_before_it_was_emptied": {"height_A": 1.49, "neighbours_A": {"Hf": [2.13, 2.13, 2.14]}, "next_atom_beyond_those_A": 2.47, "Voronoi_volume_A3": 12.5}, "nearest_atom_to_that_site_now_A": 2.0, "levels": {"r²SCAN": {"highest_filled": {"eV": 0.07, "share_near_the_defect": 0.0}, "lowest_empty": {"eV": 3.55, "share_near_the_defect": 0.79}}}, "over_the_lowest_form_eV": {"r²SCAN": 1.19}}], "main_hops": [{"hop": 1, "between_forms": ["B", "D"], "atoms_that_move_A": [["O", 2.12]], "O_at_the_top": {"height_A": 2.38, "neighbours_A": {"Hf": [2.03, 2.06]}, "next_atom_beyond_those_A": 2.69, "Voronoi_volume_A3": 14.9, "Bader_charge_e": -1.37}, "levels": {"r²SCAN": {"highest_filled": {"eV": 0.04, "share_near_the_defect": 0.0}, "lowest_empty": {"eV": 3.63, "share_near_the_defect": 0.81}}}, "top_over_its_two_ends_eV": {"r²SCAN": [0.52, 0.28]}, "top_over_the_lowest_form_eV": {"r²SCAN": 0.85}}, {"hop": 2, "between_forms": ["A", "D"], "atoms_that_move_A": [["O", 2.13]], "O_at_the_top": {"height_A": 1.36, "neighbours_A": {"Hf": [1.94, 1.96]}, "next_atom_beyond_those_A": 2.59, "Voronoi_volume_A3": 15.5, "Bader_charge_e": -1.32}, "levels": {"r²SCAN": {"highest_filled": {"eV": 0.04, "share_near_the_defect": 0.0}, "lowest_empty": {"eV": 4.11, "share_near_the_defect": 0.71}}}, "top_over_its_two_ends_eV": {"r²SCAN": [0.99, 0.42]}, "top_over_the_lowest_form_eV": {"r²SCAN": 0.99}}, {"hop": 3, "between_forms": ["B", "F"], "atoms_that_move_A": [["O", 1.94]], "O_at_the_top": {"height_A": 3.5, "neighbours_A": {"Hf": [1.95, 1.98]}, "next_atom_beyond_those_A": 2.7, "Voronoi_volume_A3": 15.9, "Bader_charge_e": -1.34}, "levels": {"r²SCAN": {"highest_filled": {"eV": 0.11, "share_near_the_defect": 0.0}, "lowest_empty": {"eV": 3.93, "share_near_the_defect": 0.81}}}, "top_over_its_two_ends_eV": {"r²SCAN": [0.69, 0.16]}, "top_over_the_lowest_form_eV": {"r²SCAN": 1.02}}, {"hop": 4, "between_forms": ["E", "G"], "atoms_that_move_A": [["O", 1.8]], "O_at_the_top": {"height_A": 4.35, "neighbours_A": {"Hf": [1.97, 1.98]}, "next_atom_beyond_those_A": 2.73, "Voronoi_volume_A3": 16.3, "Bader_charge_e": -1.35}, "levels": {"r²SCAN": {"highest_filled": {"eV": 0.1, "share_near_the_defect": 0.0}, "lowest_empty": {"eV": 3.94, "share_near_the_defect": 0.81}}}, "top_over_its_two_ends_eV": {"r²SCAN": [0.49, 0.07]}, "top_over_the_lowest_form_eV": {"r²SCAN": 1.09}}, {"hop": 5, "between_forms": ["A", "B"], "atoms_that_move_A": [["O", 2.69]], "O_at_the_top": {"height_A": 2.43, "neighbours_A": {"Hf": [1.95]}, "next_atom_beyond_those_A": 2.59, "Voronoi_volume_A3": 15.1, "Bader_charge_e": -1.35}, "levels": {"r²SCAN": {"highest_filled": {"eV": 0.09, "share_near_the_defect": 0.0}, "lowest_empty": {"eV": 4.08, "share_near_the_defect": 0.71}}, "HSE06": {"highest_filled": {"eV": 0.1, "share_near_the_defect": 0.0}, "lowest_empty": {"eV": 5.1, "share_near_the_defect": 0.74}}}, "top_over_its_two_ends_eV": {"r²SCAN": [1.22, 0.9]}, "top_over_the_lowest_form_eV": {"r²SCAN": 1.22}}, {"hop": 6, "between_forms": ["F", "G"], "atoms_that_move_A": [["O", 1.78]], "O_at_the_top": {"height_A": 3.97, "neighbours_A": {"Hf": [1.99, 2.0]}, "next_atom_beyond_those_A": 2.71, "Voronoi_volume_A3": 16.4, "Bader_charge_e": -1.38}, "levels": {"r²SCAN": {"highest_filled": {"eV": 0.11, "share_near_the_defect": 0.0}, "lowest_empty": {"eV": 3.85, "share_near_the_defect": 0.77}}, "HSE06": {"highest_filled": {"eV": 0.12, "share_near_the_defect": 0.0}, "lowest_empty": {"eV": 4.87, "share_near_the_defect": 0.79}}}, "top_over_its_two_ends_eV": {"r²SCAN": [0.46, 0.3]}, "top_over_the_lowest_form_eV": {"r²SCAN": 1.32}}], "lowest_route_along_[100]": {"hops_in_a_repeat": 5, "repeat_A": {"[100]": 5.11, "[010]": 5.18}, "highest_hop": 6, "migration_barrier_eV": {"r²SCAN": 1.32, "HSE06": 1.32, "DD-PBE0": 1.3, "PBEsol": 1.35}}, "lowest_route_along_[010]": {"hops_in_a_repeat": 3, "repeat_A": {"[100]": 0.0, "[010]": 5.18}, "highest_hop": 5, "migration_barrier_eV": {"r²SCAN": 1.22, "HSE06": 1.28, "DD-PBE0": 1.27, "PBEsol": 1.17}}}], "result": {"in the perfect crystal": {"migration_barrier_eV": {"r²SCAN": 0.81, "HSE06": 0.84, "DD-PBE0": 0.83, "PBEsol": 0.77}}, "along [100]": {"migration_barrier_eV": {"r²SCAN": 1.32, "HSE06": 1.32, "DD-PBE0": 1.3, "PBEsol": 1.35}}, "along [010]": {"migration_barrier_eV": {"r²SCAN": 1.22, "HSE06": 1.28, "DD-PBE0": 1.27, "PBEsol": 1.17}}, "easiest_direction_less_the_perfect_crystal_eV": {"r²SCAN": 0.42, "HSE06": 0.44, "DD-PBE0": 0.43, "PBEsol": 0.39}, "agreement": "The methods agree on the sign. In r²SCAN, HSE06, DD-PBE0 and PBEsol the migration barrier is higher along the boundary. They span 0.05 eV, or 11% of the largest. A charged cell gives no segregation energy, so this doesn't say whether the boundary carries more or less than the crystal. A barrier can be higher only because the defect is bound.", "log10_rates": {"about": "The common logarithm of (kT/h) exp(−E/kT), per second, with that migration barrier as E. The prefactor is assumed, and entropies and correlation are left out, so it may be off by a few powers of ten. It's for a defect that is already there.", "at_400_C": {"easiest direction": {"r²SCAN": 4.0, "HSE06": 3.6, "DD-PBE0": 3.6, "PBEsol": 4.4, "spread": 0.8}, "perfect crystal": {"r²SCAN": 7.1, "HSE06": 6.9, "DD-PBE0": 6.9, "PBEsol": 7.4, "spread": 0.5}}, "at_1000_C": {"easiest direction": {"r²SCAN": 8.6, "HSE06": 8.4, "DD-PBE0": 8.4, "PBEsol": 8.8, "spread": 0.4}, "perfect crystal": {"r²SCAN": 10.2, "HSE06": 10.1, "DD-PBE0": 10.1, "PBEsol": 10.4, "spread": 0.3}}}}, "structures": {"of": "the O vacancy, at the boundary, relaxed in r²SCAN", "cell_A": [[10.2269, 5.1817, 0.0], [0.0, 10.3634, 0.0], [0.0, -0.7839, 36.7928]], "boundary_at_z_A": 18.4, "symbols": "Hf Hf Hf Hf Hf Hf Hf Hf O O O O O O O O O O O O O O O O O O O O O O O O O O O O O O O O Hf Hf Hf Hf Hf Hf Hf Hf Hf Hf Hf Hf Hf Hf Hf Hf Hf Hf Hf Hf Hf Hf Hf Hf Hf Hf Hf Hf Hf Hf Hf Hf Hf Hf Hf Hf Hf Hf Hf Hf Hf Hf Hf Hf Hf Hf Hf Hf Hf Hf Hf Hf Hf Hf Hf Hf Hf Hf Hf Hf Hf Hf Hf Hf Hf Hf Hf Hf Hf Hf Hf Hf Hf Hf Hf Hf Hf Hf Hf Hf Hf Hf Hf Hf Hf Hf Hf Hf Hf Hf Hf Hf Hf Hf Hf Hf Hf Hf Hf Hf Hf Hf Hf Hf O O O O O O O O O O O O O O O O O O O O O O O O O O O O O O O O O O O O O O O O O O O O O O O O O O O O O O O O O O O O O O O O O O O O O O O O O O O O O O O O O O O O O O O O O O O O O O O O O O O O O O O O O O O O O O O O O O O O O O O O O O O O O O O O O O O O O O O O O O O O O O O O O O O O O O O O O O O O O O O O O O O O O O O O O O O O O O O O O O O O O O O O O O O O O O O", "lowest_form_A": [[2.67, 0.2, 0.0], [0.33, 2.79, 0.0], [2.67, 5.38, 0.0], [0.33, 7.97, 0.0], [7.79, 5.38, 0.0], [5.44, 7.97, 0.0], [7.79, 10.56, 0.0], [5.44, 13.15, 0.0], [4.08, 4.1, 0.68], [1.13, 1.26, 1.16], [1.46, 3.83, 1.49], [3.5, 1.05, 1.92], [3.5, 3.74, 34.87], [1.46, 0.96, 35.31], [1.13, 3.53, 35.64], [4.08, 0.69, 36.11], [4.08, 9.28, 0.68], [1.13, 6.44, 1.16], [1.46, 9.01, 1.49], [3.5, 6.23, 1.92], [3.5, 8.92, 34.87], [1.46, 6.14, 35.31], [1.13, 8.71, 35.64], [4.08, 5.88, 36.11], [9.2, 9.28, 0.68], [6.24, 6.44, 1.16], [6.58, 9.01, 1.49], [8.61, 6.23, 1.92], [8.61, 8.92, 34.87], [6.58, 6.14, 35.31], [6.24, 8.71, 35.64], [9.2, 5.88, 36.11], [9.2, 14.46, 0.68], [6.24, 11.62, 1.16], [6.58, 14.19, 1.49], [8.61, 11.42, 1.92], [8.61, 14.1, 34.87], [6.58, 11.32, 35.31], [6.24, 13.89, 35.64], [9.2, 11.06, 36.11], [5.06, 4.99, 2.41], [2.24, 2.36, 2.81], [4.66, 2.82, 5.04], [1.77, 0.22, 5.45], [4.22, 4.97, 7.66], [1.33, 2.38, 8.08], [3.78, 2.82, 10.28], [0.89, 0.24, 10.71], [3.34, -0.23, 12.89], [0.45, 2.4, 13.35], [3.03, 2.64, 15.43], [0.05, 0.19, 16.0], [2.45, -0.23, 18.42], [4.69, 2.41, 18.35], [0.03, 4.58, 20.83], [2.87, 1.96, 21.23], [0.45, 2.42, 23.46], [3.33, -0.18, 23.88], [0.89, 4.56, 26.08], [3.78, 1.98, 26.51], [1.33, 2.42, 28.7], [4.22, -0.18, 29.13], [1.77, -0.61, 31.33], [4.66, 1.97, 31.75], [2.24, 2.43, 33.97], [5.06, -0.2, 34.37], [5.06, 10.17, 2.42], [2.24, 7.54, 2.81], [4.66, 8.0, 5.04], [1.77, 5.4, 5.45], [4.22, 10.15, 7.66], [1.33, 7.55, 8.08], [3.78, 7.99, 10.28], [0.89, 5.41, 10.71], [3.34, 4.99, 12.92], [0.45, 7.56, 13.33], [2.87, 8.0, 15.57], [-0.15, 5.48, 15.89], [2.47, 5.07, 18.6], [4.79, 7.59, 18.42], [0.04, 9.76, 20.83], [2.89, 7.19, 21.29], [0.44, 7.61, 23.47], [3.34, 4.99, 23.88], [0.89, 9.74, 26.09], [3.78, 7.16, 26.51], [1.33, 7.6, 28.71], [4.22, 5.0, 29.13], [1.77, 4.57, 31.33], [4.66, 7.15, 31.75], [2.24, 7.61, 33.97], [5.06, 4.98, 34.37], [10.17, 10.17, 2.42], [7.35, 7.54, 2.81], [9.77, 8.0, 5.04], [6.89, 5.4, 5.45], [9.33, 10.15, 7.66], [6.45, 7.56, 8.08], [8.89, 7.99, 10.28], [6.01, 5.41, 10.71], [8.47, 4.99, 12.91], [5.56, 7.55, 13.33], [8.01, 7.98, 15.56], [5.14, 5.42, 15.96], [7.52, 4.97, 18.43], [9.89, 7.56, 18.41], [5.18, 9.77, 20.85], [7.98, 7.13, 21.24], [5.57, 7.6, 23.48], [8.45, 4.99, 23.88], [6.0, 9.74, 26.09], [8.89, 7.16, 26.5], [6.44, 7.6, 28.71], [9.33, 5.0, 29.13], [6.88, 4.58, 31.33], [9.77, 7.15, 31.75], [7.35, 7.61, 33.97], [10.17, 4.98, 34.37], [10.17, 15.35, 2.42], [7.35, 12.72, 2.81], [9.77, 13.18, 5.04], [6.89, 10.58, 5.45], [9.33, 15.33, 7.66], [6.45, 12.74, 8.08], [8.89, 13.18, 10.28], [6.0, 10.59, 10.69], [8.44, 10.15, 12.89], [5.6, 12.74, 13.29], [7.93, 13.25, 15.56], [5.24, 10.51, 15.99], [7.55, 10.18, 18.44], [9.92, 12.73, 18.38], [5.17, 14.94, 20.86], [8.0, 12.32, 21.24], [5.56, 12.78, 23.46], [8.45, 10.17, 23.88], [6.0, 14.93, 26.09], [8.89, 12.34, 26.51], [6.44, 12.78, 28.71], [9.33, 10.19, 29.13], [6.88, 9.76, 31.33], [9.77, 12.33, 31.75], [7.35, 12.79, 33.97], [10.17, 10.16, 34.37], [3.83, 3.59, 3.26], [0.65, 1.29, 3.79], [1.09, 3.93, 4.1], [3.02, 1.61, 4.65], [3.42, 4.22, 5.85], [0.21, 1.32, 6.44], [0.67, 3.85, 6.72], [2.56, 0.96, 7.32], [2.99, 3.55, 8.48], [4.88, 1.28, 9.07], [0.23, 3.93, 9.34], [2.12, 1.65, 9.96], [2.53, 4.2, 11.15], [4.45, 1.32, 11.69], [4.9, 3.86, 11.96], [1.7, 1.0, 12.6], [2.05, 3.69, 13.91], [4.02, 1.28, 14.28], [4.51, 3.9, 14.58], [1.24, 1.7, 15.24], [3.68, 1.26, 16.87], [3.55, 3.84, 17.13], [1.02, 1.05, 17.75], [1.05, 3.7, 19.0], [3.98, 0.92, 19.54], [3.61, 3.49, 19.86], [1.63, 0.61, 20.31], [1.26, 3.18, 21.6], [4.46, 0.88, 22.17], [4.02, 3.52, 22.47], [2.1, 1.22, 23.04], [1.68, 3.83, 24.21], [4.9, 0.93, 24.82], [4.44, 3.46, 25.09], [2.56, 0.54, 25.71], [2.1, 3.13, 26.83], [0.23, 0.86, 27.45], [4.88, 3.52, 27.72], [3.0, 1.26, 28.34], [2.55, 3.85, 29.47], [0.67, 0.94, 30.08], [0.21, 3.47, 30.36], [3.43, 0.56, 30.95], [3.01, 3.18, 32.14], [1.09, 0.86, 32.7], [0.65, 3.5, 33.0], [3.83, 1.2, 33.54], [3.83, 8.77, 3.25], [0.65, 6.47, 3.79], [1.09, 9.11, 4.1], [3.02, 6.79, 4.65], [3.42, 9.41, 5.85], [0.21, 6.5, 6.44], [0.67, 9.03, 6.72], [2.56, 6.14, 7.32], [3.0, 8.72, 8.46], [4.88, 6.46, 9.08], [0.24, 9.12, 9.34], [2.12, 6.82, 9.95], [2.55, 9.42, 11.1], [4.44, 6.5, 11.71], [4.91, 9.04, 11.96], [1.69, 6.17, 12.56], [2.09, 8.76, 13.76], [4.01, 6.45, 14.33], [4.46, 9.1, 14.61], [1.26, 6.74, 15.15], [1.6, 9.29, 16.48], [3.62, 6.51, 16.96], [3.99, 9.06, 17.23], [0.97, 6.05, 17.61], [1.06, 8.81, 19.06], [3.99, 6.1, 19.62], [3.65, 8.66, 19.88], [1.6, 5.87, 20.33], [1.27, 8.38, 21.65], [4.47, 6.06, 22.21], [4.02, 8.7, 22.49], [2.1, 6.41, 23.06], [1.68, 9.01, 24.23], [4.91, 6.11, 24.84], [4.44, 8.64, 25.1], [2.56, 5.72, 25.71], [2.11, 8.31, 26.84], [0.23, 6.04, 27.45], [4.88, 8.7, 27.72], [3.0, 6.44, 28.34], [2.55, 9.03, 29.47], [0.67, 6.12, 30.08], [0.21, 8.65, 30.36], [3.43, 5.74, 30.95], [3.01, 8.36, 32.14], [1.09, 6.04, 32.7], [0.65, 8.69, 33.0], [3.83, 6.38, 33.54], [8.95, 8.77, 3.25], [5.76, 6.47, 3.79], [6.2, 9.11, 4.09], [8.13, 6.79, 4.66], [8.54, 9.41, 5.85], [5.32, 6.5, 6.44], [5.78, 9.03, 6.71], [7.67, 6.13, 7.32], [8.12, 8.71, 8.45], [10.0, 6.46, 9.07], [5.35, 9.11, 9.33], [7.23, 6.84, 9.95], [7.67, 9.42, 11.08], [9.57, 6.52, 11.7], [10.02, 9.04, 11.97], [6.81, 6.16, 12.56], [7.2, 8.76, 13.76], [9.15, 6.47, 14.31], [9.57, 9.12, 14.6], [6.38, 6.77, 15.16], [6.78, 9.3, 16.52], [8.75, 6.52, 16.92], [9.2, 9.09, 17.17], [6.12, 6.26, 17.71], [6.15, 8.88, 19.08], [9.09, 6.04, 19.56], [8.76, 8.62, 19.86], [6.73, 5.81, 20.31], [6.38, 8.36, 21.64], [9.58, 6.05, 22.17], [9.13, 8.7, 22.46], [7.22, 6.4, 23.04], [6.8, 9.01, 24.23], [10.02, 6.11, 24.82], [9.55, 8.64, 25.09], [7.68, 5.72, 25.71], [7.22, 8.31, 26.83], [5.35, 6.04, 27.46], [9.99, 8.7, 27.72], [8.12, 6.44, 28.34], [7.66, 9.03, 29.47], [5.78, 6.12, 30.08], [5.32, 8.65, 30.36], [8.54, 5.74, 30.95], [8.13, 8.36, 32.14], [6.2, 6.04, 32.7], [5.76, 8.69, 33.0], [8.95, 6.38, 33.54], [8.95, 13.96, 3.25], [5.76, 11.65, 3.79], [6.2, 14.3, 4.1], [8.13, 11.98, 4.65], [8.54, 14.59, 5.85], [5.32, 11.68, 6.44], [5.78, 14.22, 6.71], [7.67, 11.31, 7.32], [8.12, 13.9, 8.46], [10.0, 11.64, 9.07], [5.35, 14.29, 9.34], [7.23, 12.02, 9.95], [7.68, 14.61, 11.09], [9.56, 11.69, 11.7], [10.03, 14.23, 11.98], [6.81, 11.33, 12.54], [7.21, 13.96, 13.74], [9.09, 11.66, 14.31], [9.56, 14.29, 14.62], [6.37, 11.96, 15.14], [6.62, 14.46, 16.5], [8.7, 11.74, 16.9], [9.07, 14.27, 17.24], [6.11, 11.45, 17.75], [6.05, 14.08, 19.04], [9.12, 11.23, 19.53], [8.76, 13.78, 19.84], [6.76, 10.99, 20.32], [6.39, 13.54, 21.62], [9.58, 11.23, 22.17], [9.12, 13.88, 22.47], [7.21, 11.58, 23.04], [6.79, 14.19, 24.22], [10.02, 11.29, 24.82], [9.55, 13.82, 25.09], [7.67, 10.9, 25.71], [7.22, 13.49, 26.83], [5.35, 11.23, 27.46], [9.99, 13.88, 27.72], [8.12, 11.62, 28.34], [7.66, 14.21, 29.47], [5.78, 11.3, 30.08], [5.32, 13.83, 30.36], [8.54, 10.92, 30.95], [8.13, 13.54, 32.14], [6.2, 11.22, 32.7], [5.76, 13.87, 33.0], [8.95, 11.56, 33.54]], "top_of_the_easiest_route_A": [[2.67, 0.2, 0.0], [0.33, 2.79, 0.0], [2.67, 5.38, 0.0], [0.33, 7.97, 0.0], [7.79, 5.38, 0.0], [5.44, 7.97, 0.0], [7.79, 10.56, 0.0], [5.44, 13.15, 0.0], [4.08, 4.1, 0.68], [1.13, 1.26, 1.16], [1.46, 3.83, 1.49], [3.5, 1.05, 1.92], [3.5, 3.74, 34.87], [1.46, 0.96, 35.31], [1.13, 3.53, 35.64], [4.08, 0.69, 36.11], [4.08, 9.28, 0.68], [1.13, 6.44, 1.16], [1.46, 9.01, 1.49], [3.5, 6.23, 1.92], [3.5, 8.92, 34.87], [1.46, 6.14, 35.31], [1.13, 8.71, 35.64], [4.08, 5.88, 36.11], [9.2, 9.28, 0.68], [6.24, 6.44, 1.16], [6.58, 9.01, 1.49], [8.61, 6.23, 1.92], [8.61, 8.92, 34.87], [6.58, 6.14, 35.31], [6.24, 8.71, 35.64], [9.2, 5.88, 36.11], [9.2, 14.46, 0.68], [6.24, 11.62, 1.16], [6.58, 14.19, 1.49], [8.61, 11.42, 1.92], [8.61, 14.1, 34.87], [6.58, 11.32, 35.31], [6.24, 13.89, 35.64], [9.2, 11.06, 36.11], [5.06, 4.99, 2.41], [2.24, 2.36, 2.82], [4.66, 2.82, 5.04], [1.76, 0.22, 5.46], [4.21, 4.97, 7.66], [1.32, 2.38, 8.09], [3.77, 2.82, 10.29], [0.86, 0.23, 10.74], [3.31, -0.23, 12.93], [0.42, 2.49, 13.31], [2.99, 2.75, 15.54], [-0.06, 0.06, 16.08], [2.48, -0.22, 18.42], [4.76, 2.41, 18.37], [0.06, 4.56, 20.82], [2.91, 1.95, 21.23], [0.48, 2.41, 23.45], [3.37, -0.2, 23.88], [0.92, 4.56, 26.07], [3.8, 1.97, 26.5], [1.35, 2.41, 28.7], [4.24, -0.18, 29.12], [1.78, -0.61, 31.33], [4.67, 1.97, 31.74], [2.24, 2.43, 33.97], [5.06, -0.2, 34.37], [5.06, 10.17, 2.41], [2.24, 7.54, 2.81], [4.66, 8.0, 5.04], [1.77, 5.4, 5.45], [4.21, 10.15, 7.66], [1.33, 7.56, 8.08], [3.77, 8.01, 10.28], [0.89, 5.42, 10.69], [3.34, 4.98, 12.9], [0.43, 7.52, 13.33], [2.87, 7.96, 15.54], [-0.08, 5.36, 15.89], [2.52, 5.06, 18.6], [4.8, 7.6, 18.41], [0.07, 9.76, 20.8], [2.93, 7.18, 21.28], [0.48, 7.6, 23.45], [3.38, 4.99, 23.88], [0.92, 9.74, 26.08], [3.8, 7.15, 26.5], [1.35, 7.59, 28.7], [4.24, 5.0, 29.12], [1.78, 4.57, 31.33], [4.67, 7.15, 31.75], [2.24, 7.61, 33.97], [5.06, 4.98, 34.37], [10.17, 10.17, 2.41], [7.35, 7.54, 2.81], [9.77, 8.0, 5.04], [6.88, 5.4, 5.45], [9.32, 10.15, 7.65], [6.43, 7.56, 8.07], [8.88, 8.0, 10.26], [6.01, 5.41, 10.71], [8.47, 4.97, 12.93], [5.56, 7.54, 13.32], [7.98, 7.99, 15.56], [5.17, 5.4, 15.97], [7.56, 5.01, 18.43], [9.97, 7.58, 18.3], [5.22, 9.77, 20.84], [8.05, 7.14, 21.21], [5.61, 7.59, 23.46], [8.48, 4.98, 23.86], [6.03, 9.74, 26.08], [8.92, 7.15, 26.5], [6.47, 7.59, 28.7], [9.35, 5.0, 29.12], [6.9, 4.57, 31.33], [9.78, 7.15, 31.74], [7.36, 7.61, 33.97], [10.17, 4.98, 34.37], [10.17, 15.35, 2.42], [7.35, 12.72, 2.81], [9.77, 13.19, 5.04], [6.88, 10.58, 5.45], [9.32, 15.34, 7.66], [6.44, 12.74, 8.08], [8.88, 13.18, 10.28], [5.97, 10.6, 10.7], [8.39, 10.16, 12.88], [5.53, 12.73, 13.32], [7.91, 13.17, 15.54], [5.17, 10.51, 15.99], [7.56, 10.16, 18.41], [9.96, 12.67, 18.37], [5.21, 14.94, 20.86], [8.03, 12.32, 21.22], [5.6, 12.77, 23.46], [8.48, 10.17, 23.87], [6.03, 14.92, 26.08], [8.92, 12.33, 26.5], [6.47, 12.77, 28.7], [9.35, 10.18, 29.12], [6.9, 9.76, 31.33], [9.78, 12.33, 31.74], [7.36, 12.79, 33.97], [10.17, 10.16, 34.37], [3.83, 3.59, 3.25], [0.64, 1.29, 3.79], [1.09, 3.94, 4.1], [3.01, 1.61, 4.66], [3.42, 4.23, 5.85], [0.2, 1.32, 6.45], [0.67, 3.85, 6.71], [2.54, 0.94, 7.34], [3.0, 3.52, 8.46], [4.86, 1.28, 9.08], [0.22, 3.94, 9.32], [2.07, 1.69, 10.02], [2.56, 4.27, 11.07], [4.4, 1.32, 11.72], [4.9, 3.86, 11.96], [1.62, 0.93, 12.75], [2.15, 3.5, 13.71], [3.93, 1.26, 14.34], [4.49, 3.93, 14.6], [1.08, 2.82, 15.97], [3.63, 1.3, 16.92], [3.73, 3.9, 17.17], [0.96, 0.9, 17.72], [1.11, 3.67, 18.99], [4.02, 0.91, 19.55], [3.66, 3.48, 19.87], [1.67, 0.59, 20.29], [1.3, 3.17, 21.6], [4.5, 0.87, 22.18], [4.06, 3.51, 22.47], [2.13, 1.21, 23.02], [1.71, 3.82, 24.21], [4.94, 0.92, 24.82], [4.47, 3.46, 25.09], [2.59, 0.54, 25.7], [2.13, 3.12, 26.83], [0.26, 0.86, 27.44], [4.9, 3.51, 27.72], [3.02, 1.26, 28.33], [2.57, 3.84, 29.46], [0.68, 0.93, 30.07], [0.22, 3.46, 30.35], [3.44, 0.56, 30.94], [3.02, 3.18, 32.14], [1.1, 0.86, 32.7], [0.66, 3.5, 33.0], [3.84, 1.2, 33.54], [3.83, 8.77, 3.25], [0.64, 6.47, 3.79], [1.09, 9.12, 4.1], [3.01, 6.8, 4.66], [3.42, 9.41, 5.85], [0.2, 6.5, 6.44], [0.66, 9.04, 6.72], [2.54, 6.13, 7.34], [3.0, 8.72, 8.46], [4.87, 6.46, 9.08], [0.23, 9.13, 9.36], [2.1, 6.87, 9.97], [2.55, 9.47, 11.09], [4.44, 6.5, 11.7], [4.89, 9.03, 11.96], [1.66, 6.1, 12.57], [2.11, 8.67, 13.71], [4.02, 6.44, 14.32], [4.45, 9.08, 14.6], [1.27, 6.68, 15.14], [1.63, 9.33, 16.35], [3.64, 6.52, 16.95], [3.98, 9.07, 17.23], [1.01, 6.0, 17.61], [1.12, 8.76, 19.01], [4.03, 6.1, 19.62], [3.69, 8.66, 19.88], [1.63, 5.86, 20.31], [1.31, 8.38, 21.63], [4.51, 6.05, 22.2], [4.06, 8.69, 22.48], [2.13, 6.4, 23.04], [1.71, 9.0, 24.22], [4.94, 6.1, 24.83], [4.48, 8.64, 25.09], [2.59, 5.71, 25.7], [2.13, 8.31, 26.83], [0.26, 6.04, 27.44], [4.9, 8.69, 27.72], [3.02, 6.44, 28.33], [2.57, 9.02, 29.46], [0.68, 6.12, 30.07], [0.22, 8.65, 30.35], [3.44, 5.74, 30.94], [3.02, 8.36, 32.14], [1.1, 6.04, 32.7], [0.66, 8.68, 33.0], [3.84, 6.38, 33.54], [8.95, 8.77, 3.25], [5.76, 6.47, 3.79], [6.2, 9.12, 4.09], [8.12, 6.8, 4.66], [8.54, 9.42, 5.84], [5.31, 6.5, 6.44], [5.78, 9.04, 6.71], [7.66, 6.12, 7.33], [8.11, 8.71, 8.44], [9.98, 6.46, 9.09], [5.34, 9.12, 9.33], [7.21, 6.84, 9.95], [7.65, 9.44, 11.06], [9.54, 6.54, 11.73], [10.01, 9.05, 11.94], [6.82, 6.14, 12.57], [7.18, 8.73, 13.74], [9.36, 6.42, 14.41], [9.49, 9.13, 14.5], [6.42, 6.74, 15.14], [6.73, 9.28, 16.48], [8.68, 6.5, 16.94], [9.1, 9.12, 17.18], [6.11, 6.25, 17.72], [6.18, 8.87, 19.07], [9.14, 6.05, 19.52], [8.82, 8.6, 19.82], [6.78, 5.81, 20.3], [6.43, 8.36, 21.62], [9.62, 6.04, 22.15], [9.17, 8.69, 22.45], [7.26, 6.39, 23.02], [6.83, 9.0, 24.22], [10.05, 6.1, 24.8], [9.59, 8.63, 25.08], [7.7, 5.72, 25.7], [7.25, 8.3, 26.83], [5.37, 6.04, 27.45], [10.02, 8.69, 27.71], [8.14, 6.44, 28.33], [7.68, 9.02, 29.46], [5.8, 6.12, 30.08], [5.34, 8.65, 30.36], [8.56, 5.74, 30.94], [8.14, 8.36, 32.14], [6.21, 6.04, 32.7], [5.77, 8.68, 33.0], [8.95, 6.38, 33.54], [8.94, 13.96, 3.25], [5.76, 11.65, 3.79], [6.2, 14.3, 4.1], [8.12, 11.98, 4.66], [8.54, 14.6, 5.85], [5.31, 11.68, 6.44], [5.78, 14.22, 6.71], [7.66, 11.31, 7.33], [8.11, 13.89, 8.46], [9.99, 11.65, 9.07], [5.34, 14.3, 9.34], [7.2, 12.03, 9.96], [7.69, 14.63, 11.1], [9.54, 11.69, 11.7], [10.02, 14.22, 11.99], [6.76, 11.32, 12.56], [7.19, 13.92, 13.72], [9.09, 11.61, 14.31], [9.53, 14.22, 14.62], [6.34, 11.94, 15.13], [6.68, 14.46, 16.49], [8.76, 11.71, 16.88], [9.11, 14.26, 17.22], [6.13, 11.45, 17.71], [6.11, 14.08, 19.05], [9.14, 11.2, 19.52], [8.82, 13.76, 19.82], [6.79, 11.0, 20.3], [6.43, 13.54, 21.62], [9.62, 11.22, 22.16], [9.16, 13.87, 22.45], [7.25, 11.57, 23.03], [6.83, 14.19, 24.22], [10.05, 11.29, 24.81], [9.59, 13.82, 25.08], [7.7, 10.9, 25.7], [7.25, 13.49, 26.83], [5.37, 11.22, 27.45], [10.02, 13.88, 27.71], [8.14, 11.62, 28.33], [7.68, 14.2, 29.46], [5.8, 11.3, 30.08], [5.34, 13.83, 30.35], [8.56, 10.92, 30.94], [8.14, 13.54, 32.14], [6.21, 11.22, 32.7], [5.77, 13.87, 33.0], [8.95, 11.56, 33.54]]}, "run_times": ["search for forms and paths on the learned potential PET-MAD (335 atoms): 3,079 s on 16 vCPUs (Intel Xeon).", "r²SCAN relaxations of forms, paths and saddles in the DFT code, 18 runs (335 atoms): 246 to 1,289 s each on 32 vCPUs (AMD EPYC).", "search for forms and paths on the learned potential PET-MAD, 8 runs (239 to 335 atoms): 2 to 986 s each on 8 vCPUs (AMD EPYC).", "r²SCAN single point, with a search for lower electronic states, in the DFT code, 11 runs (335 to 336 atoms): 45 to 54 s each on one H200.", "r²SCAN single point, with a search for lower electronic states, in the DFT code, 5 runs (240 to 335 atoms): 27 to 49 s each on one H100.", "HSE06 stresses of the perfect crystal, for its lattice, in the DFT code (12 atoms): 42 s on 16 vCPUs (AMD EPYC).", "HSE06 single point, with a search for lower electronic states, in the DFT code, 5 runs (239 to 335 atoms): 76 to 147 s each on one H200.", "HSE06 single point, with a search for lower electronic states, in the DFT code, 2 runs (335 to 336 atoms): 156 to 163 s each on one H100.", "r²SCAN electronic permittivity of the perfect crystal (12 atoms): 29 s on 16 vCPUs (AMD EPYC).", "DD-PBE0 stresses of the perfect crystal, for its lattice, in the DFT code (12 atoms): 34 s on 16 vCPUs (AMD EPYC).", "DD-PBE0 single point, with a search for lower electronic states, in the DFT code, 2 runs (335 to 336 atoms): 197 to 199 s each on one H100.", "DD-PBE0 single point, with a search for lower electronic states, in the DFT code, 5 runs (239 to 335 atoms): 85 to 186 s each on one H200.", "PBEsol stresses of the perfect crystal, for its lattice, in the DFT code (12 atoms): 10 s on 16 vCPUs (AMD EPYC).", "PBEsol single point, with a search for lower electronic states, in the DFT code, 4 runs (240 to 336 atoms): 21 to 29 s each on one H200.", "PBEsol single point, with a search for lower electronic states, in the DFT code (335 atoms): 28 s on one H100.", "r²SCAN band edges of the perfect crystal (12 atoms): 5 s on 16 vCPUs (AMD EPYC).", "HSE06 band edges of the perfect crystal (12 atoms): 14 s on 16 vCPUs (AMD EPYC).", "DD-PBE0 band edges of the perfect crystal (12 atoms): 16 s on 16 vCPUs (AMD EPYC).", "PBEsol band edges of the perfect crystal (12 atoms): 4 s on 16 vCPUs (AMD EPYC).", "r²SCAN relaxations of forms, paths and saddles in the DFT code, 3 runs (239 atoms): 164 to 711 s each on 16 vCPUs (AMD EPYC).", "r²SCAN single point, with a search for lower electronic states, in the DFT code, 3 runs (239 atoms): 529 to 610 s each on 16 vCPUs (AMD EPYC).", "PBEsol single point, with a search for lower electronic states, in the DFT code, 2 runs (239 atoms): 308 to 319 s each on 16 vCPUs (AMD EPYC)."]}